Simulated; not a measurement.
{"formula": "Ti4In3", "space_group": "P6/mmm", "property": "a calculation that gave no result", "of": {"calculation": "the spins' linear response", "settings": {"transition": "Néel", "functional": "r2SCAN"}}, "method": {"name": "the spins' linear response, for the crystal as relaxed in r²SCAN", "program": "dft"}, "caution": "The crystal's structure or ground state is in some doubt; see the notes after the results.", "structure": {"cell": {"a": 5.529, "c": 5.047}, "sites": [["Ti", "2c", "1/3", "2/3", 0], ["Ti", "2e", 0, 0, 0.2273], ["In", "3g", 0.5, 0, 0.5]], "relaxed_in": "r²SCAN", "starting_structure": "a guess, made by putting other elements into a known structure and scaling its cell"}, "ground_state": {"method": "r²SCAN", "program": "dft", "energy_above_hull_meV_per_atom": 170, "magnetic_order": "antiferromagnetic", "kind_of_order_is_decided_in_this_method": false}, "notes_on_the_results": {"notes": ["The calculation in r²SCAN gave no ordering temperature. The response couldn't be completed, as happens where a moment dies on the finer mesh or the state is unstable, so there are no values.", "The remaining notes are on the crystal's structure and ground state.", "The magnetic order is undecided, since the lowest states are too close to rank with confidence. Only some starts reach its moments, and DFT often gives such a metal moments that the real one lacks, so this one's may not be real."]}, "run_times": {"this_calculation": ["r²SCAN single point (7 atoms, 150 k-points, spin-polarised, light settings): 13 s on 4 vCPUs (AMD EPYC).", "r²SCAN single point with exchange couplings, stopped by an error (7 atoms, 810 k-points, spin-polarised): 3.0 min on 16 vCPUs (AMD EPYC).", "Together these used 49 vCPU-minutes."]}}